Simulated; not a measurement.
{"formula": "La3Ge5", "space_group": "P-62c", "property": "orbital make-up of the electronic states", "method": {"name": "r²SCAN, with Löwdin's projections of the states", "program": "our DFT code", "known_error": "In our tests on 61 crystals, our DFT code and VASP agreed within 0.05 eV on a centre and 1 point on a share nine times in ten, but another choice of orbitals often changes a share by 10 to 60% of itself, and typically moves a centre by 0.1 eV, or by 0.3 for an early metal's d and 0.7 for a metal's p."}, "notes": ["Our DFT code projects the states on free atoms' orbitals, made orthogonal by Löwdin's method, and our own script averages over energy, so counts and shares are approximate.", "A shell's centre is the mean energy of the middle 80% of its filled states, over all its element's atoms, and its marks are the means around their 10% and 90% points. Its count includes its share of the bonds, so a formally empty shell has one too.", "Energies are from the Fermi level, and states are counted down to −12 eV, or −17 for La 5d, Ge 4s and Ge 4p. A shell may have gaps between its marks, so its centre is a mean and needn't be a level. Weight in a distant band can pull a mark far out, and the centre too.", "Densities of states are of both spins, and are converged to about 5%, except beside narrow peaks and in dips. Those at the Fermi level are averaged over about 0.1 eV, so beside a steep edge they take in its tail.", "The rest of the states lies in shells that aren't named, such as most elements' outer s, or in no orbital, as between the atoms. Most metals' empty p shells aren't projected on, so their neighbours' counts and shares take in part of that weight.", "The d shell of La is wide enough to take in part of the neighbours' states, so its weight in the filled states and at the Fermi level can be too high.", "The f shell of La is empty in the free atom, so its count is mixed in from other states, and its weight in the filled states and at the Fermi level depends much on the projection."], "structure": {"cell": {"a": 7.203, "c": 8.855}, "sites": [["La", "6g", 0.3332, 0, 0], ["Ge", "2b", 0, 0, 0.25], ["Ge", "2c", "1/3", "2/3", 0.25], ["Ge", "6h", 0.3693, 0.3288, 0.25]], "relaxed_in": "r²SCAN", "starting_structure": "a guess, made by putting other elements into another crystal's structure, and relaxing or resizing it with learned potentials"}, "values": {"filled_shells": {"La 5d": {"electrons_per_atom": 2.2, "centre_eV": -2.16, "lower_mark_eV": -7.9, "upper_mark_eV": -0.3}, "La 4f": {"electrons_per_atom": 0.2, "centre_eV": -1.61, "lower_mark_eV": -5.5, "upper_mark_eV": -0.2}, "Ge 4s": {"electrons_per_atom": 1.3, "centre_eV": -8.46, "lower_mark_eV": -10.7, "upper_mark_eV": -4.2}, "Ge 4p": {"electrons_per_atom": 2.7, "centre_eV": -2.72, "lower_mark_eV": -7.1, "upper_mark_eV": -0.9}}, "states_at_the_fermi_level_per_eV_per_atom": 0.25, "mean_states_per_eV_per_atom_in_ranges_from_the_fermi_level": {"−1.5 to 0 eV": 0.49, "−0.3 to 0 eV": 0.48, "0 to 0.3 eV": 0.22, "0 to 1.5 eV": 0.49}, "shares_at_the_fermi_level_percent": {"La 5d": 54, "Ge 4p": 31, "La 4f": 7, "Ge 4s": 5, "the rest": 4}, "states_at_the_fermi_level_per_eV_per_atom_of_its_element": {"La 5d": 0.35, "La 4f": 0.044, "Ge 4s": 0.018, "Ge 4p": 0.12}}, "ground_state": {"method": "r²SCAN", "program": "our DFT code", "energy_above_hull_meV_per_atom": 0, "magnetic_order": "none"}, "notes_on_the_results": {"notes": ["Within 1.5 eV of the Fermi level the density of states, per eV and atom and averaged over about 0.1 eV, is highest (0.89) at the upper end of that range. Within 1.5 eV of the Fermi level it is lowest (0.22) at +0.15 eV."]}, "run_times": {"this_property": ["Our DFT code, r²SCAN single point with density of states (16 atoms, 144 k-points, 968-point k-mesh for the density of states): 57 s on 16 vCPUs (AMD EPYC)."]}}